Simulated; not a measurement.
{"formula": "Fr2AgIrF6", "space_group": "Fm-3m", "property": "electric field gradients and quadrupole couplings", "method": {"name": "r²SCAN", "program": "dft", "known_error": "In our tests on 74 crystals, 83 quadrupole couplings of various elements lay typically 10% from the measured ones, and within 25% four times in five, though small ones can be far off."}, "notes": ["The gradients are for atoms at rest. Vzz is the tensor's principal value of largest size.", "Spin–orbit coupling is left out, which can move the gradients at and beside Ir. In our tests it moved some heavy elements' by next to nothing, and Bi's in Bi₂Se₃ by over half.", "The remaining notes are on the crystal's structure and ground state.", "Nearly all the compounds of Fr from which the hull is built are copies of like elements' compounds, so a missing competing phase is likelier than usual.", "r²SCAN puts Cu's and Ag's filled d levels too high, so such a compound's gap is typically 1 to 2 eV too narrow, and can close.", "With spin–orbit coupling a gap in r²SCAN is usually too narrow, so it needn't be nearer the real one than the gap without."], "values": {"sites": {"Fr": {"Vzz_1e21_V_per_m2": 0.0}, "Ag": {"Vzz_1e21_V_per_m2": 0.0}, "Ir": {"Vzz_1e21_V_per_m2": 0.0}, "F": {"Vzz_1e21_V_per_m2": 17.0, "asymmetry": 0.0, "Vzz_axis": "along ⟨100⟩ (towards a neighbouring Ir)"}}}, "structure": {"cell": {"a": 8.99}, "sites": [["Fr", "8c", 0.25, 0.25, 0.25], ["Ag", "4a", 0, 0, 0], ["Ir", "4b", 0.5, 0.5, 0.5], ["F", "24e", 0.2738, 0, 0]], "relaxed_in": "r²SCAN", "starting_structure": "a guess, made by putting other elements into another crystal's structure, with its cell estimated from like compounds, by learned potentials and a fit to DFT's volumes"}, "ground_state": {"method": "r²SCAN", "program": "dft", "energy_above_hull_meV_per_atom": 42, "magnetic_order": "none"}, "notes_on_the_results": {"notes": ["Among the atoms of F, Vzz lies along 3 different directions.", "By Löwdin's projections, F's p orbital along the axis of Vzz holds 1.73 electrons, and the two across it 1.97 each on average. These counts move charge from anions to cations, so they compare only between sites with like neighbours, and to about 0.03 electron. In our tests such counts followed large changes of a gradient, but not always those of about 10%."]}, "run_times": {"this_property": ["r²SCAN single point with electric field gradients (10 atoms, 6×6×6 k-mesh): 15 s on 4 vCPUs (Intel Xeon).", "r²SCAN single point (10 atoms, 6×6×6 k-mesh): 16 s on 4 vCPUs (Intel Xeon).", "Together these used 2.1 vCPU-minutes."]}}